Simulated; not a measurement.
{"material": "P6₃/mmc Hf(10-10) on Fm-3m YN(100)", "family": "metals on semiconductors and insulators", "design": {"substrate": "YN", "film": "Hf", "fit": 1}, "method": "One abrupt interface between two stoichiometric slabs in vacuum, at 0 K, with the film strained to the substrate. Indices are on the axes of each space group's standard setting. Each crystal was relaxed beforehand in r²SCAN+rVV10 in VASP. The learned potential PET-MAD ranked its faces and endings, and with D3 chose the arrangement, and but for magnetic metals and some other magnets set the film's thinning and inner displacements and each slab's far face, which DFT holds as they are. r²SCAN+rVV10 in our DFT code (PAW, 480 eV, dipole correction) relaxed up to 6 Å on each side of the interface, and the same atoms of each slab alone, for up to three pairs of endings. The values are those of the pair with the highest work of separation less the cost of its two cuts, which is the potential's less what the bare slabs gain in DFT. Band edges are those of the unstrained bulk crystals in HSE06, plus any spin–orbit shift from r²SCAN in VASP, lined up by the atoms' potentials in each slab's middle, and followed to the interface along any field there.", "check_against_measurements": {"summary": "The barriers were compared with published measurements on 249 pairs, whatever face was measured and with a pair's two barriers related by its measured gap, and were 0.45 eV off for electrons and 0.53 for holes (root mean square), with the largest misses on wide gaps. Their differences between two substrates under one metal beat predicting none, though for electrons only narrowly without the gaps of over 5 eV, but those between two metals on one substrate didn't: they were 0.44 eV off against 0.38, though 70% of those measured at 0.2 eV or more had the right sign. The works were compared with those of 62 pairs, mostly from liquid drops on ceramics or glass and then raised by 28% (the median by which the solid metals' calculated surface energies exceed their liquids' measured surface tensions), and were 0.76 J/m² too high on average, most of all on nitrides, SiC and diamond, and their differences were worse than predicting none (1.04 against 0.54 J/m²). The dipole is unchecked. Where two metals' barriers were calculated to differ by 0.65 eV or more, the measured difference was typically a third of that, so a ranking of metals is the calculation's, and may not hold in real contacts. The 25 electron barriers that were calculated at 0.6 eV or less, with 1.5 eV or more for holes, were 0.5 eV too low on average. About a fifth of the library was added after this comparison: most of its magnets, ordered alloys and semimetals, every crystal of over 24 atoms, and those with Pr, Nd or a noble gas. Eleven electron barriers with those metals, seven of them Cr's, were then 0.77 eV off, or 0.43 without Cr on BN, which was 2.2 eV too low. Three more were stopped unfinished.", "properties": {"electron barrier": {"bar": "missed, with an error in a change of substrate of 0.63 eV, against a bar of 0.40 and 1.31 for predicting no change", "least_change_taken_as_resolved": "0.65 eV"}, "hole barrier": {"bar": "missed, with an error in a change of substrate of 0.80 eV, against a bar of 0.40 and 1.71 for predicting no change", "least_change_taken_as_resolved": "0.8 eV"}}, "failed": {"a barrier's change between two metals on one substrate": "an error of 0.44 eV, against a bar of 0.40 and 0.38 for predicting no change", "work of separation": "an error in a change of 1.04 J/m², against a bar of 0.45 and 0.54 for predicting no change"}}, "known_limit": "Against measurements of liquid metals on crystals with a gap, this method's works of separation did worse than predicting no change. They are those of ideal, clean faces, and can be many times the measured ones, above all on diamond, SiC and nitrides. Our DFT code often warns that a k-mesh, which is shifted off Γ, lacks the crystal's symmetry. For 107 bulk crystals with that warning, the HSE06 gaps were within 0.1 eV of VASP's. Its effect on the slabs is untested.", "warnings": ["Nothing tests how far the two crystals would react in time, or whether this interface could be grown. Other faces, endings or oxygen contents can give very different values."], "caution": "Some of these results are doubtful; see the notes after them.", "substrate": {"formula": "YN", "space_group": "Fm-3m", "lattice_lengths_A": [4.887, 4.887, 4.887], "face": "(100)", "cells_in_the_ending": 1, "outer_planes_before_relaxing": "YN, YN at 2.4 Å", "on_the_relaxed_bare_face": "each element's outermost atom lies at a depth of 0.0 Å for Y and 0.0 Å for N", "hse06_gap_eV": 1.06, "r2scan_rvv10_gap_without_spin_orbit_coupling_eV": 0.55, "spin_orbit_coupling_included": true, "bare_ionisation_energy_eV": 3.99, "bare_electron_affinity_eV": 2.92}, "film": {"formula": "Hf", "space_group": "P6_3/mmc", "lattice_lengths_A": [3.183, 3.183, 5.022], "face": "(10-10)", "cells_in_the_ending": 1, "outer_planes_before_relaxing": "Hf, Hf at 0.9 Å, Hf at 2.8 Å", "note": "The lattice lengths are the unstrained crystal's, and the bare levels the strained film's.", "bare_work_function_eV": 3.97}, "fit": "3 cells of Hf(10-10) on 4 of YN(100), with [0001] along [001], in 47.8 Å² and 110 atoms; the film is strained by +2.4% and −2.7% in the plane and −0.2% along its normal", "values": {"electron_barrier_eV": -0.28, "hole_barrier_eV": 1.34, "work_of_separation_J_per_m2": 2.09, "shortest_distance_across_A": 2.1, "interface_dipole_eV": 1.32}, "standard_errors": {"electron_barrier_eV": 0.28, "hole_barrier_eV": 0.28, "interface_dipole_eV": 0.28}, "definitions": {"electron_barrier_eV": "The substrate's conduction edge less the Fermi level.", "hole_barrier_eV": "The Fermi level less the substrate's valence edge.", "work_of_separation_J_per_m2": "The energy to part the interface into two relaxed slabs, with the film still strained.", "shortest_distance_across_A": "The shortest distance between an atom of the substrate and one of the film.", "interface_dipole_eV": "How far joining raises the film's levels against the substrate's, from where a common vacuum level puts them.", "standard_errors": "Rough allowances for tied endings, a field in a slab, charge in r²SCAN's bands or a semimetal's gap on the k-mesh. They aren't statistical, and leave out the method's own error."}, "search": ["the learned potential PET-MAD, with D3's dispersion, relaxed 32 placings, and has a work of separation of 2.28 J/m² for this one", "YN ends, before relaxing and in one cell of its face, in YN, YN at 2.4 Å", "Hf ends, before relaxing and in one cell of its face, in Hf, Hf at 0.9 Å, Hf at 2.8 Å"], "other_endings": [], "bonding": "shortest distance across 2.10 Å (Hf–N, the film's atom first); contacts within 1.17 times their covalent radii and 0.7 Å of both atoms' shortest: Hf–N 6.3 per nm² at 2.10–2.12 Å, Hf–Y 6.3 per nm² at 3.25–3.47 Å", "structure": {"cell_A": [[3.455, 3.455, 0.0], [-6.911, 6.911, 0.0], [0.0, 0.0, 50.4]], "symbols": "Y N Y N Y N Y N Y N Y N Y N Y N Y N Y N Y N Y N Y N Y N Y N Y N Y N Y N Y N Y N Y N Y N Y N Y N Y N Y N Y N Y N Y N Y N Y N Y N Y N Y N Y N Y N Y N Y N Y N Y N Hf Hf Hf Hf Hf Hf Hf Hf Hf Hf Hf Hf Hf Hf Hf Hf Hf Hf Hf Hf Hf Hf Hf Hf Hf Hf Hf Hf Hf Hf", "substrate_atoms": 80, "positions_from_the_learned_potential_A": [[-1.73, 5.18, 7.1], [-0.0, 6.91, 7.14], [-3.45, 3.46, 9.48], [-1.73, 5.18, 9.47], [-1.73, 5.18, 11.94], [-0.0, 3.46, 11.94], [-0.0, 6.91, 14.38], [-1.73, 5.18, 14.38], [-1.73, 5.18, 16.82], [-3.46, 6.91, 16.82], [-3.46, 3.46, 19.27], [-1.73, 5.18, 19.27], [-1.73, 5.18, 21.71], [-0.0, 3.46, 21.71], [-3.46, 3.46, 24.15], [-1.73, 5.18, 24.15], [-1.74, 5.19, 26.58], [-3.46, 6.91, 26.63], [-3.53, 3.54, 29.06], [-1.7, 5.15, 29.13], [-1.73, 8.64, 7.1], [-3.46, 6.91, 7.14], [-3.45, 6.91, 9.48], [-1.73, 8.64, 9.47], [-1.73, 8.64, 11.94], [-0.0, 6.91, 11.94], [-3.46, 6.91, 14.38], [-1.73, 8.64, 14.38], [-1.73, 8.64, 16.82], [-6.91, 6.91, 16.82], [-3.46, 6.91, 19.27], [-1.73, 8.64, 19.27], [-1.73, 8.64, 21.71], [-0.0, 6.91, 21.71], [-3.46, 6.91, 24.15], [-1.73, 8.64, 24.15], [-5.18, 5.18, 26.57], [3.42, 3.48, 26.64], [-3.45, 6.91, 29.02], [-1.73, 8.63, 28.83], [-5.18, 8.64, 7.1], [3.45, 3.45, 7.14], [-6.91, 6.91, 9.48], [1.72, 1.73, 9.47], [1.73, 1.73, 11.94], [-3.46, 6.91, 11.94], [3.46, 3.46, 14.38], [-5.18, 8.64, 14.38], [1.73, 1.73, 16.82], [-0.0, 3.46, 16.82], [0.0, 0.0, 19.27], [1.73, 1.73, 19.27], [1.73, 1.73, 21.71], [-3.46, 6.91, 21.71], [0.0, 0.0, 24.15], [1.73, 1.73, 24.15], [-5.17, 8.63, 26.58], [-0.0, 3.46, 26.61], [-6.82, 6.83, 29.06], [1.7, 1.76, 29.13], [1.73, 5.18, 7.1], [-0.0, 3.45, 7.14], [0.0, 3.46, 9.48], [1.72, 5.18, 9.47], [1.73, 5.18, 11.94], [3.46, 3.46, 11.94], [-0.0, 3.46, 14.38], [1.73, 5.18, 14.38], [1.73, 5.18, 16.82], [-0.0, 6.91, 16.82], [0.0, 3.46, 19.27], [1.73, 5.18, 19.27], [-1.73, 1.73, 21.71], [3.46, 3.46, 21.71], [0.0, 3.46, 24.15], [1.73, 5.18, 24.15], [-1.73, 1.73, 26.57], [0.02, 6.88, 26.64], [0.0, 3.46, 28.91], [-1.73, 1.73, 29.26], [-6.33, 6.35, 43.3], [-3.45, 6.92, 42.41], [-5.18, 5.19, 40.61], [-2.3, 5.77, 39.7], [-6.33, 6.34, 37.85], [-3.45, 6.92, 36.97], [-5.18, 5.19, 35.01], [-2.19, 5.66, 34.34], [-6.44, 6.44, 32.48], [-3.46, 6.91, 32.16], [-1.72, 1.74, 43.3], [1.16, 2.31, 42.41], [-0.57, 0.58, 40.61], [-4.6, 8.07, 39.7], [-1.72, 1.73, 37.85], [1.16, 2.31, 36.97], [-0.63, 0.64, 35.09], [-4.7, 8.17, 34.34], [-1.73, 1.73, 31.39], [1.47, 1.98, 31.28], [-4.02, 4.04, 43.3], [-1.15, 4.62, 42.41], [-2.87, 2.89, 40.61], [0.0, 3.46, 39.7], [-4.02, 4.04, 37.85], [-1.14, 4.61, 36.97], [-2.81, 2.83, 35.09], [0.01, 3.46, 33.77], [-3.92, 3.92, 32.48], [-1.47, 4.93, 31.28]], "relaxed_positions_A": [[-1.73, 5.18, 7.1], [-0.0, 6.91, 7.14], [-3.45, 3.46, 9.48], [-1.73, 5.18, 9.47], [-1.73, 5.18, 11.94], [0.0, 3.46, 11.94], [0.0, 6.91, 14.38], [-1.73, 5.18, 14.38], [-1.73, 5.18, 16.82], [-3.46, 6.91, 16.82], [-3.46, 3.46, 19.27], [-1.73, 5.18, 19.27], [-1.73, 5.18, 21.71], [0.0, 3.46, 21.71], [-3.46, 3.46, 24.15], [-1.73, 5.18, 24.15], [-1.75, 5.2, 26.57], [-3.46, 6.91, 26.6], [-3.54, 3.54, 29.03], [-1.7, 5.15, 29.14], [-1.73, 8.64, 7.1], [-3.46, 6.91, 7.14], [-3.45, 6.91, 9.48], [-1.73, 8.64, 9.47], [-1.73, 8.64, 11.94], [0.0, 6.91, 11.94], [-3.46, 6.91, 14.38], [-1.73, 8.64, 14.38], [-1.73, 8.64, 16.82], [-6.91, 6.91, 16.82], [-3.46, 6.91, 19.27], [-1.73, 8.64, 19.27], [-1.73, 8.64, 21.71], [0.0, 6.91, 21.71], [-3.46, 6.91, 24.15], [-1.73, 8.64, 24.15], [-5.18, 5.18, 26.58], [3.44, 3.48, 26.64], [-3.46, 6.91, 29.12], [-1.73, 8.64, 28.82], [-5.18, 8.64, 7.1], [3.45, 3.45, 7.14], [-6.91, 6.91, 9.48], [1.72, 1.73, 9.47], [1.73, 1.73, 11.94], [-3.46, 6.91, 11.94], [3.46, 3.46, 14.38], [-5.18, 8.64, 14.38], [1.73, 1.73, 16.82], [0.0, 3.46, 16.82], [0.0, 0.0, 19.27], [1.73, 1.73, 19.27], [1.73, 1.73, 21.71], [-3.46, 6.91, 21.71], [0.0, 0.0, 24.15], [1.73, 1.73, 24.15], [-5.16, 8.62, 26.57], [0.0, 3.46, 26.63], [-6.82, 6.82, 29.03], [1.7, 1.76, 29.14], [1.73, 5.18, 7.1], [-0.0, 3.45, 7.14], [0.0, 3.46, 9.48], [1.72, 5.18, 9.47], [1.73, 5.18, 11.94], [3.46, 3.46, 11.94], [0.0, 3.46, 14.38], [1.73, 5.18, 14.38], [1.73, 5.18, 16.82], [0.0, 6.91, 16.82], [0.0, 3.46, 19.27], [1.73, 5.18, 19.27], [-1.73, 1.73, 21.71], [3.46, 3.46, 21.71], [0.0, 3.46, 24.15], [1.73, 5.18, 24.15], [-1.73, 1.73, 26.58], [0.02, 6.89, 26.64], [0.0, 3.46, 28.9], [-1.73, 1.73, 29.22], [-6.33, 6.34, 43.28], [-3.45, 6.92, 42.39], [-5.18, 5.19, 40.59], [-2.3, 5.76, 39.68], [-6.33, 6.34, 37.83], [-3.45, 6.91, 36.95], [-5.18, 5.19, 34.84], [-2.12, 5.58, 34.36], [-6.47, 6.47, 32.46], [-3.46, 6.91, 32.37], [-1.72, 1.74, 43.28], [1.15, 2.31, 42.39], [-0.57, 0.58, 40.59], [-4.61, 8.07, 39.68], [-1.72, 1.73, 37.83], [1.16, 2.31, 36.95], [-0.65, 0.65, 35.09], [-4.79, 8.25, 34.36], [-1.73, 1.73, 31.32], [1.48, 1.98, 31.24], [-4.03, 4.04, 43.28], [-1.15, 4.61, 42.39], [-2.88, 2.88, 40.59], [-0.0, 3.46, 39.68], [-4.03, 4.03, 37.83], [-1.15, 4.61, 36.95], [-2.8, 2.81, 35.09], [0.0, 3.46, 33.76], [-3.9, 3.9, 32.46], [-1.47, 4.93, 31.24]], "largest_force_eV_per_A": 0.028}, "notes_on_the_results": {"warnings": ["The Fermi level has reached r²SCAN's own conduction band, whose carriers hold it back, so the barriers are less sure. The edges are read just behind the relaxed atoms.", "A negative barrier's size isn't reliable, since the edges were corrected after the charge had settled, and the k-mesh misses the band's extremum. It means that there is little or no barrier, and that the other is about the gap."]}, "run_times": ["structure search with the learned potential PET-MAD and D3 (110 atoms): 143 s on 16 vCPUs (AMD EPYC).", "r²SCAN+rVV10 potentials and edges of a bulk crystal in our DFT code (2 atoms): 4 s on 16 vCPUs (AMD EPYC).", "HSE06 band edges of a bulk crystal in our DFT code (2 atoms): 5 s on 16 vCPUs (AMD EPYC).", "r²SCAN+rVV10 relaxation of a slab in our DFT code, 3 runs (30 to 110 atoms): 58 to 601 s each on 16 vCPUs (AMD EPYC, Intel Xeon).", "r²SCAN+rVV10 single point of a slab in our DFT code, 3 runs (30 to 110 atoms): 82 to 407 s each on 16 vCPUs (AMD EPYC, Intel Xeon)."]}